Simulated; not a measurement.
{"material": "Pna2₁ BiInO₃(010) on F-43m ZnTe(110)", "family": "junctions of semiconductors and insulators", "design": {"substrate": "ZnTe", "film": "BiInO3", "fit": 1}, "method": "One abrupt interface between two stoichiometric slabs in vacuum, at 0 K, with the film strained to the substrate. Indices are on the axes of each space group's standard setting. Each crystal was relaxed beforehand in r²SCAN+rVV10 in VASP. The learned potential PET-MAD ranked its faces and endings, and with D3 chose the arrangement, and but for magnetic metals and some other magnets set the film's thinning and inner displacements and each slab's far face, which DFT holds as they are. r²SCAN+rVV10 in our DFT code (PAW, 480 eV, dipole correction) relaxed up to 6 Å on each side of the interface, and the same atoms of each slab alone, for up to three pairs of endings. The values are those of the pair with the highest work of separation less the cost of its two cuts, which is the potential's less what the bare slabs gain in DFT. Band edges are those of the unstrained bulk crystals in HSE06, plus any spin–orbit shift, lined up by the atoms' potentials in each slab's middle, and followed to the interface along any field there. The spin–orbit shifts of BiInO₃ are HSE06's own, on that build. They're how far the whole zone's edges move, against the mean potential, when the coupling is turned on. The spin–orbit shifts of ZnTe are from r²SCAN in VASP.", "check_against_measurements": {"summary": "The valence offsets were compared with published measurements on 103 pairs, whatever face was measured, and the conduction offsets on 40, many of them derived from measured gaps. They were 0.91 and 0.93 eV off (root mean square). Half of the valence offsets were within 0.38 eV, but 19 missed by over 1 eV, and the worst by 3.9 eV. Sorted afterwards, those with a face that is said to be made neutral by a partly filled plane, or with a warning of a field, did no better than predicting no change, and those with a gap of over 6 eV were about 1.2 eV off. The work and the dipole are unchecked. About a fifth of the library was added after this comparison: most of its magnets, ordered alloys and semimetals, every crystal of over 24 atoms, and those with Pr, Nd or a noble gas.", "properties": {"valence offset": {"bar": "missed, with a mean error in a change of 0.92 eV, against a bar of 0.35 and 1.76 for predicting no change", "least_change_taken_as_resolved": "0.95 eV"}, "conduction offset": {"bar": "missed, with a mean error in a change of 0.70 eV, against a bar of 0.35 and 1.42 for predicting no change", "least_change_taken_as_resolved": "0.95 eV"}}}, "known_limit": "Our DFT code often warns that a k-mesh, which is shifted off Γ, lacks the crystal's symmetry. For 107 bulk crystals with that warning, the HSE06 gaps were within 0.1 eV of VASP's. Its effect on the slabs is untested.", "warnings": ["Nothing tests how far the two crystals would react in time, or whether this interface could be grown. Other faces, endings or oxygen contents can give very different values."], "caution": "Some of these results are doubtful; see the notes after them.", "substrate": {"formula": "ZnTe", "space_group": "F-43m", "lattice_lengths_A": [6.085, 6.085, 6.085], "face": "(110)", "cells_in_the_ending": 1, "outer_planes_before_relaxing": "ZnTe, ZnTe at 2.2 Å", "on_the_relaxed_bare_face": "each element's outermost atom lies at a depth of 0.0 Å for Te and 0.7 Å for Zn", "hse06_gap_eV": 2.03, "r2scan_rvv10_gap_without_spin_orbit_coupling_eV": 1.83, "spin_orbit_coupling_included": true, "bare_ionisation_energy_eV": 5.37, "bare_electron_affinity_eV": 3.34}, "film": {"formula": "BiInO3", "space_group": "Pna2_1", "lattice_lengths_A": [5.972, 5.618, 8.322], "face": "(010)", "cells_in_the_ending": 1, "outer_planes_before_relaxing": "O₂, O at 0.5 Å, Bi₂In₂ at 1.1 Å, O₂ at 1.9 Å", "on_the_relaxed_bare_face": "each element's outermost atom lies at a depth of 0.0 Å for O, 0.7 Å for Bi and 1.0 Å for In", "note": "The lattice lengths are the unstrained crystal's, and the bare levels the strained film's.", "hse06_gap_eV": 3.68, "r2scan_rvv10_gap_without_spin_orbit_coupling_eV": 3.42, "spin_orbit_coupling_included": true, "bare_ionisation_energy_eV": 6.74, "bare_electron_affinity_eV": 3.06}, "fit": "1 cell of BiInO₃(010) on 2 of ZnTe(110), with [100] along [001], in 52.4 Å² and 106 atoms; the film is strained by +3.4% and +1.9% in the plane and −2.0% along its normal", "values": {"valence_offset_eV": -1.66, "conduction_offset_eV": -0.02, "work_of_separation_J_per_m2": 1.0, "shortest_distance_across_A": 1.94, "interface_dipole_eV": -0.29, "alignment": "between types I and II, as the two conduction edges are nearly level"}, "standard_errors": {}, "definitions": {"valence_offset_eV": "The film's valence edge less the substrate's.", "conduction_offset_eV": "The film's conduction edge less the substrate's.", "work_of_separation_J_per_m2": "The energy to part the interface into two relaxed slabs, with the film still strained.", "shortest_distance_across_A": "The shortest distance between an atom of the substrate and one of the film.", "interface_dipole_eV": "How far joining raises the film's levels against the substrate's, from where a common vacuum level puts them."}, "search": ["the learned potential PET-MAD, with D3's dispersion, relaxed 32 placings, and has a work of separation of 1.02 J/m² for this one", "ZnTe ends, before relaxing and in one cell of its face, in ZnTe, ZnTe at 2.2 Å", "BiInO₃ ends, before relaxing and in one cell of its face, in O₂, O at 0.5 Å, Bi₂In₂ at 1.1 Å, O₂ at 1.9 Å"], "other_endings": [], "bonding": "shortest distance across 1.94 Å (O–Zn, the film's atom first); contacts within 1.17 times their covalent radii and 0.7 Å of both atoms' shortest: O–Zn 3.8 per nm² at 1.94–1.98 Å, In–Te 3.8 per nm² at 2.93–3.04 Å", "structure": {"cell_A": [[0.0, 6.085, 0.0], [-8.606, 0.0, 0.0], [0.0, 0.0, 50.4]], "symbols": "Zn Te Zn Te Zn Te Zn Te Zn Te Zn Te Zn Te Zn Te Zn Te Zn Te Zn Te Zn Te Zn Te Zn Te Zn Te Zn Te Zn Te Zn Te O O O Bi In In Bi O O O O O O Bi In In Bi O O O O O O Bi In In Bi O O O O O O Bi In In Bi O O O O O O Bi In In Bi O O O O O O Bi In In Bi O O O O O O Bi In In Bi O O O", "substrate_atoms": 36, "positions_from_the_learned_potential_A": [[-4.31, 5.62, 7.31], [-2.15, 4.4, 6.58], [-2.15, 3.06, 8.85], [-4.31, 1.53, 8.95], [-4.3, 6.07, 11.1], [-2.15, 4.55, 11.05], [-2.15, 3.04, 13.22], [-4.3, 1.52, 13.22], [-4.3, 0.0, 15.37], [-2.15, 4.56, 15.37], [-2.15, 3.04, 17.52], [-4.3, 1.52, 17.52], [-4.27, 6.05, 19.65], [-2.12, 4.55, 19.68], [-2.12, 3.03, 21.84], [-4.28, 1.56, 21.71], [-4.5, 0.2, 23.9], [-2.27, 4.71, 23.9], [-0.01, 5.62, 7.31], [-6.46, 4.4, 6.58], [-6.46, 3.06, 8.85], [-0.0, 1.53, 8.95], [-8.61, 6.07, 11.1], [-6.45, 4.55, 11.05], [-6.45, 3.04, 13.22], [0.0, 1.52, 13.22], [0.0, 0.0, 15.37], [-6.45, 4.56, 15.37], [-6.45, 3.04, 17.52], [0.0, 1.52, 17.52], [-0.02, 0.05, 19.72], [-6.47, 4.61, 19.62], [-6.45, 2.98, 21.65], [-8.59, 1.5, 21.93], [-8.49, 5.85, 23.99], [-6.36, 4.37, 23.84], [-1.31, 4.42, 43.82], [-6.51, 4.25, 43.74], [-4.09, 5.73, 43.17], [-4.59, 3.59, 43.11], [-2.0, 6.03, 42.77], [-6.32, 6.05, 42.7], [-0.08, 2.93, 43.13], [-8.34, 0.26, 42.15], [-1.99, 1.99, 42.22], [-5.67, 1.79, 41.96], [-5.44, 4.54, 41.23], [-2.01, 5.0, 40.89], [-8.33, 3.29, 40.98], [-0.02, 5.55, 40.14], [-6.3, 2.84, 40.24], [-1.94, 2.89, 40.26], [-4.25, 0.24, 40.17], [-3.96, 2.52, 39.57], [-6.25, 0.81, 39.34], [-1.27, 1.11, 39.14], [-1.26, 4.08, 38.53], [-6.25, 3.85, 38.36], [-4.0, 5.59, 38.07], [-4.35, 3.25, 37.47], [-1.94, 5.87, 37.48], [-6.24, 5.89, 37.44], [-0.04, 2.44, 37.45], [-8.3, 0.07, 36.86], [-1.95, 1.82, 36.58], [-5.57, 1.61, 36.4], [-5.57, 4.65, 35.78], [-1.95, 4.86, 35.59], [-8.3, 3.11, 35.31], [-0.04, 5.48, 34.72], [-6.24, 2.84, 34.73], [-1.94, 2.83, 34.69], [-4.35, 0.21, 34.7], [-4.0, 2.55, 34.1], [-6.26, 0.81, 33.82], [-1.25, 1.03, 33.64], [-1.26, 4.08, 33.02], [-6.25, 3.85, 32.85], [-4.0, 5.59, 32.57], [-4.35, 3.25, 31.97], [-1.94, 5.87, 31.97], [-6.24, 5.89, 31.94], [-0.04, 2.44, 31.94], [-8.3, 0.07, 31.35], [-1.95, 1.82, 31.07], [-5.57, 1.61, 30.89], [-5.59, 4.59, 30.26], [-1.94, 4.88, 30.08], [-8.28, 3.18, 29.85], [-8.56, 5.41, 29.26], [-6.24, 2.78, 29.17], [-1.97, 2.83, 29.19], [-4.33, 0.12, 29.27], [-3.97, 2.41, 28.46], [-6.26, 0.71, 28.41], [-1.06, 1.19, 28.09], [-1.27, 4.05, 27.55], [-6.41, 3.67, 27.26], [-4.02, 5.35, 27.29], [-4.31, 2.85, 26.3], [-2.05, 5.8, 26.63], [-6.29, 5.71, 26.58], [-0.36, 2.36, 26.29], [-8.34, 0.17, 25.92], [-2.31, 1.64, 25.76], [-5.26, 1.08, 25.44]], "relaxed_positions_A": [[-4.31, 5.62, 7.31], [-2.15, 4.4, 6.58], [-2.15, 3.06, 8.85], [-4.31, 1.53, 8.95], [-4.3, 6.07, 11.1], [-2.15, 4.55, 11.05], [-2.15, 3.04, 13.22], [-4.3, 1.52, 13.22], [-4.3, 0.0, 15.37], [-2.15, 4.56, 15.37], [-2.15, 3.04, 17.52], [-4.3, 1.52, 17.52], [-4.27, 6.04, 19.64], [-2.12, 4.55, 19.68], [-2.12, 3.03, 21.84], [-4.28, 1.56, 21.72], [-4.52, 0.21, 23.9], [-2.28, 4.71, 23.9], [-0.01, 5.62, 7.31], [-6.46, 4.4, 6.58], [-6.46, 3.06, 8.85], [-0.0, 1.53, 8.95], [-8.61, 6.07, 11.1], [-6.45, 4.55, 11.05], [-6.45, 3.04, 13.22], [0.0, 1.52, 13.22], [0.0, 0.0, 15.37], [-6.45, 4.56, 15.37], [-6.45, 3.04, 17.52], [0.0, 1.52, 17.52], [-0.02, 0.06, 19.72], [-6.48, 4.62, 19.62], [-6.45, 2.98, 21.63], [-8.59, 1.5, 21.94], [-8.49, 5.85, 23.99], [-6.36, 4.37, 23.85], [-1.32, 4.42, 43.82], [-6.52, 4.25, 43.74], [-4.09, 5.73, 43.18], [-4.6, 3.59, 43.11], [-2.0, 6.02, 42.77], [-6.32, 6.05, 42.71], [-0.09, 2.93, 43.13], [-8.35, 0.26, 42.16], [-2.0, 1.99, 42.23], [-5.68, 1.79, 41.96], [-5.45, 4.54, 41.24], [-2.02, 5.0, 40.89], [-8.34, 3.29, 40.98], [-0.03, 5.55, 40.14], [-6.31, 2.84, 40.24], [-1.95, 2.89, 40.26], [-4.26, 0.24, 40.17], [-3.97, 2.52, 39.57], [-6.26, 0.81, 39.34], [-1.27, 1.11, 39.15], [-1.27, 4.07, 38.53], [-6.26, 3.85, 38.36], [-4.0, 5.59, 38.08], [-4.35, 3.25, 37.48], [-1.95, 5.87, 37.48], [-6.25, 5.88, 37.45], [-0.05, 2.44, 37.45], [-8.31, 0.07, 36.86], [-1.95, 1.82, 36.58], [-5.58, 1.6, 36.4], [-5.58, 4.65, 35.78], [-1.96, 4.86, 35.59], [-8.31, 3.11, 35.32], [-0.05, 5.48, 34.73], [-6.25, 2.84, 34.74], [-1.94, 2.83, 34.69], [-4.35, 0.21, 34.7], [-4.0, 2.55, 34.1], [-6.26, 0.81, 33.82], [-1.26, 1.03, 33.64], [-1.27, 4.07, 33.03], [-6.26, 3.85, 32.85], [-4.0, 5.59, 32.57], [-4.35, 3.25, 31.97], [-1.95, 5.87, 31.98], [-6.25, 5.88, 31.94], [-0.05, 2.44, 31.95], [-8.31, 0.07, 31.36], [-1.95, 1.82, 31.07], [-5.58, 1.6, 30.89], [-5.58, 4.58, 30.28], [-1.94, 4.87, 30.09], [-8.28, 3.17, 29.87], [-8.57, 5.41, 29.26], [-6.25, 2.77, 29.17], [-1.97, 2.83, 29.2], [-4.33, 0.11, 29.25], [-3.98, 2.41, 28.48], [-6.26, 0.71, 28.4], [-1.07, 1.18, 28.1], [-1.27, 4.05, 27.57], [-6.39, 3.67, 27.28], [-4.02, 5.35, 27.29], [-4.3, 2.84, 26.31], [-2.05, 5.79, 26.62], [-6.29, 5.7, 26.58], [-0.35, 2.35, 26.31], [-8.35, 0.16, 25.93], [-2.3, 1.64, 25.78], [-5.26, 1.09, 25.47]], "largest_force_eV_per_A": 0.063}, "notes_on_the_results": {"warnings": ["The comparison with measurements had no search of the whole zone, and took every spin–orbit shift from r²SCAN, so it doesn't test how the edges of BiInO₃ are found here."]}, "run_times": ["structure search with the learned potential PET-MAD and D3 (106 atoms): 271 s on 16 vCPUs (AMD EPYC).", "r²SCAN+rVV10 potentials and edges of a bulk crystal in our DFT code, 2 runs (2 to 20 atoms): 4 to 10 s each on 16 vCPUs (AMD EPYC).", "HSE06 band edges of a bulk crystal in our DFT code (2 atoms): 26 s on 16 vCPUs (Intel Xeon).", "HSE06 band edges of a bulk crystal in our DFT code (20 atoms): 13 s on 60 vCPUs (AMD EPYC).", "r²SCAN+rVV10 relaxation of a slab in our DFT code, 3 runs (36 to 106 atoms): 18 to 154 s each on 16 vCPUs (AMD EPYC).", "r²SCAN+rVV10 single point of a slab in our DFT code, 3 runs (36 to 106 atoms): 34 to 128 s each on 16 vCPUs (AMD EPYC, Intel Xeon).", "HSE06 band edges of ZnTe, at listed points and over the zone, in our DFT code (2 atoms): 11 s on 16 vCPUs (Intel Xeon).", "HSE06 band edges of BiInO₃, at listed points and over the zone, in our DFT code (20 atoms): 39 s on 16 vCPUs (Intel Xeon).", "HSE06 band edges of BiInO₃ over the zone, without and with spin–orbit coupling, each started from r²SCAN, in our DFT code (20 atoms): 426 s on 16 vCPUs (Intel Xeon)."]}